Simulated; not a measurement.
{"material": "Fm-3m LaSe(100) on P6₃/mmc Li₃As(10-11)", "family": "metals on semiconductors and insulators", "design": {"substrate": "Li3As", "film": "LaSe", "fit": 1}, "method": "One abrupt interface between two stoichiometric slabs in vacuum, at 0 K, with the film strained to the substrate. Each crystal was relaxed beforehand in r²SCAN+rVV10 in VASP. The learned potential PET-MAD ranked its faces and endings, and with D3 chose the arrangement, and but for a ferromagnet set the film's thinning and inner displacements and each slab's far face, which DFT holds as they are. r²SCAN+rVV10 in our DFT code (PAW, 480 eV, dipole correction) relaxed up to 6 Å on each side of the interface, and the same atoms of each slab alone, for up to three pairs of endings. The values are those of the pair with the highest work of separation less what its two cuts cost in the potential. Band edges are those of the unstrained bulk crystals in HSE06, plus any spin–orbit shift from r²SCAN in VASP, lined up by the atoms' potentials in each slab's middle, and followed to the interface along any field there.", "check_against_measurements": {"summary": "The barriers were compared with published measurements on 249 pairs, whatever face was measured and with a pair's two barriers related by its measured gap, and were 0.45 eV off for electrons and 0.53 for holes (root mean square), with the largest misses on wide gaps. Their differences between two substrates under one metal beat predicting none, though for electrons only narrowly without the gaps of over 5 eV, but those between two metals on one substrate didn't: they were 0.44 eV off against 0.38, though 70% of those measured at 0.2 eV or more had the right sign. The works were compared with those of 62 pairs, mostly from liquid drops on ceramics or glass and then raised by 28% (the median by which the solid metals' calculated surface energies exceed their liquids' measured surface tensions), and were 0.76 J/m² too high on average, most of all on nitrides, SiC and diamond, and their differences were worse than predicting none (1.04 against 0.54 J/m²). The dipole is unchecked. Where two metals' barriers were calculated to differ by 0.65 eV or more, the measured difference was typically a third of that, so a ranking of metals is the calculation's, and may not hold in real contacts. The 25 electron barriers that were calculated at 0.6 eV or less, with 1.5 eV or more for holes, were 0.5 eV too low on average. About a fifth of the library was added after this comparison: most of its magnets, ordered alloys and semimetals, every crystal of over 24 atoms, and those with Pr, Nd or a noble gas. Eleven electron barriers with those metals, seven of them Cr's, were then 0.77 eV off, or 0.43 without Cr on BN, which was 2.2 eV too low. Three more were stopped unfinished.", "properties": {"electron barrier": {"bar": "missed, with an error in a change of substrate of 0.63 eV, against a bar of 0.40 and 1.31 for predicting no change", "least_change_taken_as_resolved": "0.65 eV"}, "hole barrier": {"bar": "missed, with an error in a change of substrate of 0.80 eV, against a bar of 0.40 and 1.71 for predicting no change", "least_change_taken_as_resolved": "0.8 eV"}}, "failed": {"a barrier's change between two metals on one substrate": "an error of 0.44 eV, against a bar of 0.40 and 0.38 for predicting no change", "work of separation": "an error in a change of 1.04 J/m², against a bar of 0.45 and 0.54 for predicting no change"}}, "known_limit": "Against measurements of liquid metals on crystals with a gap, this method's works of separation did worse than predicting no change. They are those of ideal, clean faces, and can be many times the measured ones, above all on diamond, SiC and nitrides. Where a line on other endings gives only their values, their warnings weren't printed. Such an ending may have a field, charge in its bands, next to no gap or rearranged atoms, as about half of those in a test of junctions did.", "warnings": ["Nothing tests whether the two crystals would react, or whether this interface could be grown. Other faces, endings or oxygen contents can give very different values."], "caution": "Some of these results are doubtful; see the notes after them.", "substrate": {"formula": "Li3As", "space_group": "P6_3/mmc", "lattice_lengths_A": [4.345, 4.345, 7.748], "face": "(10-11)", "cells_in_the_ending": 1, "outer_planes_before_relaxing": "Li, Li₂ at 0.6 Å, As at 1.1 Å, As at 1.7 Å", "hse06_gap_eV": 1.08, "spin_orbit_coupling_included": true, "bare_ionisation_energy_eV": 3.24, "bare_electron_affinity_eV": 2.16}, "film": {"formula": "LaSe", "space_group": "Fm-3m", "lattice_lengths_A": [6.083, 6.083, 6.083], "face": "(100)", "cells_in_the_ending": 1, "outer_planes_before_relaxing": "LaSe, LaSe at 3.0 Å", "bare_work_function_eV": 2.3}, "fit": "4 cells of LaSe(100) on 2 of Li₃As(10-11), with [011] along [1-210], in 74.8 Å² and 144 atoms; the film is strained by +1.0% and +0.1% in the plane and +0.0% along its normal", "values": {"electron_barrier_eV": -0.34, "hole_barrier_eV": 1.42, "work_of_separation_J_per_m2": 0.89, "shortest_distance_across_A": 2.34, "interface_dipole_eV": 0.49}, "standard_errors": {"electron_barrier_eV": 0.34, "hole_barrier_eV": 0.34}, "definitions": {"electron_barrier_eV": "The substrate's conduction edge less the Fermi level.", "hole_barrier_eV": "The Fermi level less the substrate's valence edge.", "work_of_separation_J_per_m2": "The energy to part the interface into two relaxed slabs, with the film still strained.", "shortest_distance_across_A": "The shortest distance between an atom of the substrate and one of the film.", "interface_dipole_eV": "How far joining raises the film's levels against the substrate's, from where a common vacuum level puts them.", "standard_errors": "Rough allowances for tied endings, a field in a slab or charge in r²SCAN's bands. They aren't statistical, and leave out the method's own error."}, "search": ["the learned potential PET-MAD, with D3's dispersion, relaxed 30 placings of 3 pairs of endings, and has a work of separation of 1.07 J/m² for this one", "Li₃As ends, before relaxing and in one cell of its face, in Li, Li₂ at 0.6 Å, As at 1.1 Å, As at 1.7 Å", "LaSe ends, before relaxing and in one cell of its face, in LaSe, LaSe at 3.0 Å"], "other_endings": ["in the same DFT with Li₃As ending in Li, Li₂ at 1.1 Å, As at 1.7 Å, As at 2.3 Å, which ranks 0.08 J/m² behind: electron barrier −0.23 eV, hole barrier 1.32 eV, dipole +0.38 eV and work of separation 0.86 J/m²", "in the same DFT with Li₃As ending in Li, As at 1.1 Å, Li at 1.7 Å, Li at 2.3 Å, which ranks 0.28 J/m² behind: electron barrier −0.18 eV, hole barrier 1.26 eV, dipole −0.13 eV and work of separation 0.71 J/m²"], "bonding": "shortest distance across 2.34 Å (Se–Li, the film's atom first); contacts within 1.17 times their covalent radii and 0.7 Å of both atoms' shortest: Se–Li 5.3 per nm² at 2.34–2.77 Å, La–Li 9.4 per nm² at 3.08–3.70 Å, La–As 6.7 per nm² at 3.09–3.76 Å", "structure": {"cell_A": [[4.345, 0.0, 0.0], [0.0, 17.227, 0.0], [0.0, 0.0, 48.0]], "symbols": "Li Li Li As As Li Li Li Li Li Li As As Li Li Li Li Li Li As As Li Li Li Li Li Li As As Li Li Li Li Li Li As As Li Li Li Li Li Li As As Li Li Li Li Li Li As As Li Li Li Li Li Li As As Li Li Li Li Li Li As As Li Li Li Li Li Li As As Li Li Li Li Li Li As As Li Li Li Li Li Li As As Li Li Li Li Li Li As As Li Li Li Li Li Li As As Li Li Li La Se La Se La Se La Se La Se La Se La Se La Se La Se La Se La Se La Se La Se La Se La Se La Se", "substrate_atoms": 112, "positions_from_the_learned_potential_A": [[0.02, 2.14, 7.12], [0.0, 7.15, 7.45], [2.17, 4.77, 7.18], [2.17, 8.47, 8.04], [0.0, 4.48, 8.36], [2.17, 0.55, 9.04], [2.17, 6.31, 9.24], [4.34, 2.15, 9.72], [2.17, 3.85, 10.0], [2.17, 8.48, 10.75], [4.34, 5.5, 10.74], [2.17, 1.62, 11.32], [2.17, 6.15, 11.85], [4.34, 2.14, 12.4], [0.0, 7.87, 12.4], [2.17, 3.84, 12.97], [0.0, 5.56, 13.53], [2.17, 1.53, 14.09], [2.17, 7.27, 14.09], [0.0, 3.23, 14.66], [4.34, 7.81, 15.22], [2.17, 3.78, 15.79], [0.0, 0.9, 15.79], [4.34, 5.48, 16.35], [2.17, 7.21, 16.91], [4.34, 3.17, 17.47], [2.17, 0.3, 17.48], [2.17, 4.88, 18.04], [4.34, 0.84, 18.61], [4.34, 5.42, 19.17], [2.17, 2.55, 19.17], [2.17, 7.13, 19.74], [2.17, 0.24, 20.3], [2.17, 4.82, 20.86], [4.34, 1.94, 20.86], [0.0, 6.52, 21.43], [2.17, 2.49, 21.99], [2.17, 7.07, 22.56], [0.0, 4.19, 22.56], [2.17, 0.16, 23.12], [0.0, 1.88, 23.68], [4.34, 6.46, 24.24], [2.17, 3.58, 24.25], [2.2, 8.16, 24.84], [0.01, 4.13, 25.39], [2.11, 0.15, 25.92], [2.2, 5.89, 25.98], [4.34, 1.83, 26.48], [2.2, 3.53, 26.85], [2.22, 8.22, 27.74], [0.04, 5.17, 27.66], [2.19, 1.28, 28.25], [2.23, 5.87, 28.68], [0.03, 1.77, 29.29], [0.08, 7.29, 29.28], [2.07, 3.51, 29.43], [2.19, 10.75, 7.12], [2.17, 15.76, 7.45], [0.0, 13.39, 7.18], [0.0, 17.08, 8.04], [2.18, 13.09, 8.36], [0.0, 9.16, 9.04], [0.0, 14.92, 9.24], [2.17, 10.76, 9.72], [4.34, 12.47, 10.0], [0.0, 17.1, 10.75], [2.17, 14.11, 10.74], [0.0, 10.24, 11.32], [0.0, 14.76, 11.85], [2.17, 10.75, 12.4], [2.17, 16.49, 12.4], [4.34, 12.45, 12.97], [2.17, 14.18, 13.53], [4.34, 10.14, 14.09], [4.34, 15.88, 14.09], [2.17, 11.85, 14.66], [2.17, 16.43, 15.22], [4.34, 12.39, 15.79], [2.17, 9.52, 15.79], [2.17, 14.1, 16.35], [0.0, 15.82, 16.91], [2.17, 11.79, 17.47], [4.34, 8.91, 17.48], [0.0, 13.49, 18.04], [2.17, 9.46, 18.61], [2.17, 14.04, 19.17], [0.0, 11.16, 19.17], [4.34, 15.74, 19.74], [0.0, 8.85, 20.3], [4.34, 13.43, 20.86], [2.17, 10.55, 20.86], [2.17, 15.13, 21.43], [4.34, 11.1, 21.99], [4.34, 15.68, 22.56], [2.17, 12.8, 22.56], [4.34, 8.77, 23.12], [2.17, 10.49, 23.68], [2.17, 15.07, 24.24], [4.34, 12.2, 24.25], [4.3, 16.77, 24.87], [2.17, 12.68, 25.49], [0.04, 8.56, 26.05], [4.32, 14.46, 25.96], [2.24, 10.26, 26.13], [0.0, 12.15, 26.9], [4.16, 16.71, 27.54], [2.13, 13.98, 27.64], [0.02, 9.87, 28.38], [4.29, 14.43, 28.76], [2.2, 11.27, 28.27], [1.83, 16.22, 29.18], [0.06, 12.12, 29.51], [0.21, 16.32, 40.59], [2.38, 1.24, 40.88], [2.38, 1.24, 37.73], [0.21, 16.31, 37.69], [0.22, 16.33, 34.72], [2.38, 1.24, 34.73], [2.37, 1.19, 31.8], [0.24, 16.34, 31.67], [0.21, 12.01, 40.59], [2.38, 14.16, 40.88], [2.38, 14.16, 37.73], [0.21, 12.01, 37.69], [0.21, 11.99, 34.77], [2.38, 14.15, 34.55], [2.37, 14.09, 31.34], [0.19, 11.94, 31.83], [0.21, 7.7, 40.59], [2.38, 9.86, 40.88], [2.38, 9.85, 37.73], [0.21, 7.7, 37.69], [0.2, 7.7, 34.75], [2.38, 9.85, 34.55], [2.34, 9.84, 31.2], [0.17, 7.76, 31.74], [0.21, 3.4, 40.59], [2.38, 5.55, 40.88], [2.38, 5.55, 37.73], [0.21, 3.39, 37.69], [0.2, 3.39, 34.66], [2.37, 5.55, 34.69], [2.35, 5.63, 31.66], [0.19, 3.36, 31.4]], "relaxed_positions_A": [[0.02, 2.14, 7.12], [0.0, 7.15, 7.45], [2.17, 4.77, 7.18], [2.17, 8.47, 8.04], [0.0, 4.48, 8.36], [2.17, 0.55, 9.04], [2.17, 6.31, 9.24], [4.34, 2.15, 9.72], [2.17, 3.85, 10.0], [2.17, 8.48, 10.75], [4.34, 5.5, 10.74], [2.17, 1.62, 11.32], [2.17, 6.15, 11.85], [4.34, 2.14, 12.4], [0.0, 7.87, 12.4], [2.17, 3.84, 12.97], [0.0, 5.56, 13.53], [2.17, 1.53, 14.09], [2.17, 7.27, 14.09], [0.0, 3.23, 14.66], [4.34, 7.81, 15.22], [2.17, 3.78, 15.79], [0.0, 0.9, 15.79], [4.34, 5.48, 16.35], [2.17, 7.21, 16.91], [4.34, 3.17, 17.47], [2.17, 0.3, 17.48], [2.17, 4.88, 18.04], [4.34, 0.84, 18.61], [4.34, 5.42, 19.17], [2.17, 2.55, 19.17], [2.17, 7.13, 19.74], [2.17, 0.24, 20.3], [2.17, 4.82, 20.86], [4.34, 1.94, 20.86], [0.0, 6.52, 21.43], [2.17, 2.49, 21.99], [2.17, 7.07, 22.56], [0.0, 4.19, 22.56], [2.17, 0.16, 23.12], [0.0, 1.88, 23.68], [4.34, 6.46, 24.24], [2.17, 3.58, 24.25], [2.19, 8.17, 24.8], [0.01, 4.13, 25.37], [2.14, 0.15, 25.94], [2.2, 5.93, 26.03], [4.35, 1.85, 26.54], [2.2, 3.56, 26.89], [2.21, 8.26, 27.87], [0.04, 5.12, 27.72], [2.2, 1.28, 28.23], [2.22, 5.86, 28.68], [0.04, 1.64, 29.41], [0.07, 7.28, 29.31], [2.12, 3.5, 29.48], [2.19, 10.75, 7.12], [2.17, 15.76, 7.45], [0.0, 13.39, 7.18], [0.0, 17.08, 8.04], [2.18, 13.09, 8.36], [0.0, 9.16, 9.04], [0.0, 14.92, 9.24], [2.17, 10.76, 9.72], [4.34, 12.47, 10.0], [0.0, 17.1, 10.75], [2.17, 14.11, 10.74], [0.0, 10.24, 11.32], [0.0, 14.76, 11.85], [2.17, 10.75, 12.4], [2.17, 16.49, 12.4], [4.34, 12.45, 12.97], [2.17, 14.18, 13.53], [4.34, 10.14, 14.09], [4.34, 15.88, 14.09], [2.17, 11.85, 14.66], [2.17, 16.43, 15.22], [4.34, 12.39, 15.79], [2.17, 9.52, 15.79], [2.17, 14.1, 16.35], [0.0, 15.82, 16.91], [2.17, 11.79, 17.47], [4.34, 8.91, 17.48], [0.0, 13.49, 18.04], [2.17, 9.46, 18.61], [2.17, 14.04, 19.17], [0.0, 11.16, 19.17], [4.34, 15.74, 19.74], [0.0, 8.85, 20.3], [4.34, 13.43, 20.86], [2.17, 10.55, 20.86], [2.17, 15.13, 21.43], [4.34, 11.1, 21.99], [4.34, 15.68, 22.56], [2.17, 12.8, 22.56], [4.34, 8.77, 23.12], [2.17, 10.49, 23.68], [2.17, 15.07, 24.24], [4.34, 12.2, 24.25], [4.32, 16.78, 24.83], [2.17, 12.7, 25.42], [0.02, 8.54, 26.08], [4.33, 14.46, 26.0], [2.18, 10.28, 26.22], [0.01, 12.13, 26.94], [4.22, 16.71, 27.57], [2.15, 13.84, 27.73], [0.03, 9.84, 28.33], [4.31, 14.45, 28.76], [2.22, 11.14, 28.51], [1.97, 16.18, 29.17], [0.06, 12.11, 29.56], [0.18, 16.32, 40.66], [2.36, 1.24, 40.95], [2.36, 1.24, 37.8], [0.18, 16.31, 37.76], [0.19, 16.33, 34.76], [2.36, 1.24, 34.82], [2.33, 1.23, 31.88], [0.19, 16.34, 31.71], [0.18, 12.01, 40.66], [2.36, 14.16, 40.95], [2.36, 14.16, 37.8], [0.18, 12.0, 37.76], [0.18, 12.01, 34.84], [2.36, 14.16, 34.61], [2.35, 14.07, 31.42], [0.17, 11.96, 31.89], [0.18, 7.7, 40.66], [2.36, 9.85, 40.95], [2.36, 9.85, 37.8], [0.18, 7.7, 37.76], [0.18, 7.69, 34.82], [2.35, 9.85, 34.62], [2.34, 9.87, 31.5], [0.16, 7.73, 31.79], [0.18, 3.39, 40.66], [2.36, 5.55, 40.95], [2.36, 5.54, 37.8], [0.18, 3.39, 37.76], [0.18, 3.37, 34.64], [2.36, 5.54, 34.76], [2.33, 5.58, 31.75], [0.16, 3.36, 31.44]], "largest_force_eV_per_A": 0.034}, "notes_on_the_results": {"warnings": ["The Fermi level has reached r²SCAN's own conduction band, whose carriers hold it back, so the barriers are less sure. The edges are read just behind the relaxed atoms.", "A negative barrier's size isn't reliable, since the edges were corrected after the charge had settled, and the k-mesh misses the band's extremum. It means that there is little or no barrier, and that the other is about the gap."]}, "run_times": ["structure search with the learned potential PET-MAD and D3 (144 atoms): 218 s on 16 vCPUs (AMD EPYC).", "r²SCAN+rVV10 potentials and edges of a bulk crystal in our DFT code (8 atoms): 4 s on 16 vCPUs (AMD EPYC).", "HSE06 band edges of a bulk crystal in our DFT code (8 atoms): 6 s on 16 vCPUs (AMD EPYC).", "r²SCAN+rVV10 relaxation of a slab in our DFT code, 7 runs (32 to 144 atoms): 49 to 435 s each on 16 vCPUs (AMD EPYC).", "r²SCAN+rVV10 single point of a slab in our DFT code, 7 runs (32 to 144 atoms): 13 to 231 s each on 16 vCPUs (AMD EPYC, Intel Xeon)."]}